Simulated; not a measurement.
{"title": "Electromigration barriers: the Ta interstitial in Al3Ta", "crystal": {"formula": "Al3Ta", "structure": "D022", "space group": "I4/mmm (139)", "r²SCAN conventional cell's edges in Å, and its angles": [3.835, 3.835, 8.504, 90.0, 90.0, 90.0]}, "method": "Plane-wave PAW DFT in our DFT code, in a periodic cell of 108 sites, at the perfect crystal's lattice at 0 K, with no spin–orbit coupling or zero-point energy. The learned potential PET-MAD proposed the starting structures, and gives none of the values. Structures and vibrations are r²SCAN's, without spin, with 0.25 eV of Gaussian smearing and k-points about 0.25 Å⁻¹ apart. Energies are single points on an interpolated mesh that is three times as fine, extrapolated from 0.15 eV of smearing to none, each with a search for lower electronic and magnetic states at 0.39 Å⁻¹. PBEsol and RPBE take those structures, scaled to their own volumes of the crystal. The smooth cutoff's middle is 360 eV in r²SCAN and 360 eV in the others. Each energy is corrected to zero pressure, by r²SCAN's stress and bulk modulus.", "lab_check": "This method missed its lab check. The main method differed from the measured values of 12 energies of vacancies' formation and migration by 12% on average; 5 elements' activation energies of self-diffusion by 3% on average; 5 elements' diffusion coefficients at high temperatures by a factor of 6.9 on average (all too low); 7 tracers' activation energies in compounds by 27% on average (5 too high); and 4 tracers' diffusion coefficients in compounds by a factor of 110 on average (all too low). Those are in Al, Co, Cu, Mo, MoSi2, Ni2Si, Ni3Al, NiAl, TiAl and W, and we found no firm value for Ru, Rh or Ir. Only the compounds' tracers were outside our limits. Compounds were taken as exactly stoichiometric, though a slight excess of one element can move their energies by more than these misses.", "our_tests": "In r²SCAN, in five or six crystals of high symmetry, cells of over twice the size moved 24 single defects' formation energies by 2% on average (0.13 eV at most), and 10 vacancies' barriers by 2% (0.08 eV). One of those cells' 9 searches for an interstitial missed its lowest form, by 0.2 eV. Denser k-points moved such energies by under 1% on average, and prefactors by up to threefold. A second search, on another potential, repeated 20 of 20 defects' barriers, and VASP's single points differed on 13 by under 1% on average (0.04 eV at most). A search can still miss a lower form or route. ", "about": "As this defect travels it carries 1 Ta atom with it. A migration barrier is the highest saddle of the lowest route found on which the defect advances without end, over the lowest form that has the same atoms, which needn't lie on that route. How much it carries depends on its number too, so the activation energy adds its formation energy, with atoms taken from or given to the bulk. That is an effective energy at 300 °C, with the chemical potentials that the bulk's single defects set at the exact composition. Rates are from classical harmonic transition-state theory, with the forms in equilibrium with each other, and are poor for barriers under about 0.15 eV. All methods use r²SCAN's vibrations of all the free atoms, in which any mode under 1.0 THz counts as that, but for a saddle's unstable one. Diffusion is that of a walk on the listed hops. A hop with no prefactor of its own takes that of r²SCAN's limiting one, and a form with no vibrations of its own takes the entropy of r²SCAN's lowest. The walk's count of parallel paths can be threefold off. The temperatures stand for a working chip, an accelerated test and the hottest step in making its wiring, at zero pressure. The current's force isn't calculated here. Lengths are in Å, volumes in Å³, charges in e and moments in μB. Bader charges are rough, and are left out where the program found their basins unstable. In r²SCAN the Ta interstitial rests at 0 K as Ta on Al's site and Al interstitial, which is 1.78 eV lower, and its barrier counts from there.", "search": {"about": "The potential tried the extra atom's hops, alone and in exchange with a neighbour. The defect could have at most two further misplaced atoms or empty sites, within about 5 Å. It sought no saddle over 7 eV. r²SCAN screened the likely hops by single points, and refined the lowest routes by climbing-image elastic bands.", "on the potential": {"forms": 9, "elastic bands": 57}, "in r²SCAN": {"single points": 9, "relaxations": 3, "elastic bands": 4}}, "effective formation energy of its lowest form, eV": {"r²SCAN": 5.46, "PBEsol": 5.27, "RPBE": 4.98, "spread": "0.48 eV, or 9% of their mean size"}, "binding energy of form 1 against its parts far apart (Ta on Al's site and Al interstitial), in eV, positive if bound": {"r²SCAN": 0.07, "PBEsol": 0.11, "RPBE": 0.11}, "supercell": [[-11.5058, 0.0, 0.0], [0.0, 11.5058, 0.0], [5.7529, -5.7529, -12.7565]], "perfect crystal, in r²SCAN": {"Al": {"mean Bader charge": 0.44, "mean Bader volume": 12.77}, "Ta": {"mean Bader charge": -1.31, "mean Bader volume": 24.3}}, "forms, with energies over each method's lowest": [{"form": 1, "energy, eV": {"r²SCAN": 0.0, "PBEsol": 0.0, "RPBE": 0.0}, "in r²SCAN": {"parts": [{"part": "Ta on Al's site", "site's multiplicity and symmetry": "2, 4/mmm", "neighbours": {"Ta": "4 at 2.78", "Al": "2 at 2.82, 2 at 2.86, 4 at 2.87"}}, {"part": "Al interstitial", "neighbours": {"Al": "1 at 2.30, 4 at 2.40", "Ta": "2 at 2.85, 2 at 2.86"}}], "dumbbell": "Al and Al share Al's site, 2.30 Å apart along about ⟨001⟩.", "the parts' distances from each other, from an antisite's lattice site": [4.02], "other atoms far off any site, with that distance": [["Al", 1.15]], "structure": {"elements, in order": "Al81Ta28", "positions": [[-1.8787, 7.6379, -6.3582], [-3.8353, -2.1258, -6.4814], [-0.0283, 7.6822, -4.2523], [1.9177, 7.658, -6.3683], [0.029, -1.9472, -6.3769], [-7.6426, 7.6821, -4.252], [-5.7919, 7.6379, -6.3581], [-7.6995, -1.9473, -6.3768], [-5.7651, 9.5761, 0.0227], [-3.8354, 9.3797, -2.0229], [-5.9754, 0.012, -2.0109], [-3.8355, 0.02, -5.4014], [-1.6954, 0.0121, -6.4933], [-3.8353, 2.1487, -6.4894], [-1.9055, 9.5763, 0.0229], [0.029, 9.5585, -2.1275], [-1.6951, 0.012, -2.011], [0.0237, 0.0184, -4.2526], [1.9177, 0.0019, -6.384], [0.0389, 1.956, -6.3916], [-9.5882, 9.5788, 0.0049], [-7.6996, 9.5584, -2.1275], [-9.5883, 0.0019, -2.1203], [-7.6944, 0.0184, -4.252], [-5.9754, 0.012, -6.4934], [-7.7094, 1.9561, -6.3916], [-1.9034, 5.7502, -8.4991], [0.0035, 5.754, -10.633], [-1.9179, -3.8339, -10.6198], [-5.7687, 1.9342, 0.0411], [-3.8353, 2.1489, -2.015], [-5.8064, 3.8541, -2.1171], [-3.8353, 3.8516, -4.2525], [-1.8643, 3.8541, -6.3873], [-3.8353, 5.7307, -6.3632], [1.9177, 5.7546, -8.5106], [3.8317, 5.7542, -10.6331], [1.9177, -3.8371, -10.6296], [-1.9018, 1.9343, 0.0407], [0.0389, 1.9561, -2.1127], [-1.8642, 3.8542, -2.117], [0.0111, 3.8102, -4.2524], [1.9177, 3.8483, -6.3848], [0.0234, 5.7479, -6.3767], [-5.7671, 5.7503, -8.4994], [-3.8352, 5.7533, -10.6237], [-5.7526, -3.8338, -10.6199], [-9.5881, 1.9287, 0.0203], [-7.7095, 1.956, -2.1127], [-9.5882, 3.8482, -2.1196], [-7.6818, 3.8103, -4.2523], [-5.8064, 3.8542, -6.3873], [-7.694, 5.748, -6.3766], [-1.9055, -1.9295, -8.5272], [-0.0032, -1.9171, -10.6269], [-1.9212, 0.0013, -10.6278], [-5.7671, 5.7502, -0.005], [-3.8353, 5.7306, -2.1412], [-5.7919, 7.6377, -2.1462], [1.9176, -1.9269, -8.5094], [3.8384, -1.9172, -10.6269], [1.9176, 0.0005, -10.6372], [-1.9034, 5.7502, -0.005], [0.0234, 5.7478, -2.1277], [-1.8787, 7.6378, -2.1461], [-5.765, -1.9294, -8.5273], [-3.8352, -1.9133, -10.617], [-5.7494, 0.0013, -10.6278], [-9.5881, 5.7545, 0.0063], [-7.6941, 5.7478, -2.1276], [-9.5882, 7.6579, -2.136], [-1.9018, 1.9343, -8.5452], [0.0003, 1.9191, -10.641], [-1.9145, 3.8357, -10.634], [1.9176, 1.9288, -8.5245], [3.8349, 1.9191, -10.641], [1.9176, 3.8395, -10.6439], [-5.7687, 1.9343, -8.5455], [-3.8352, 1.9159, -10.6313], [-5.7561, 3.8358, -10.634], [-3.8352, 11.5258, -3.1023], [-3.8352, -3.8603, -8.5129], [0.0049, -3.8413, -8.5021], [3.8304, -3.8413, -8.502], [-5.7127, -1.7926, -4.2521], [-3.8352, 0.0059, -8.4613], [-1.958, -1.7923, -4.2521], [0.0236, 0.0048, -8.5326], [1.9175, -1.9259, -4.2522], [3.8116, 0.0048, -8.5326], [-7.6941, 0.0047, 0.0283], [-5.6954, 1.8697, -4.2521], [-3.8353, 3.8579, -8.525], [-3.8352, 0.0058, -0.043], [-1.9754, 1.8696, -4.2521], [0.0141, 3.8395, -8.5235], [0.0236, 0.0048, 0.0284], [1.9175, 1.9245, -4.2521], [3.8212, 3.8395, -8.5234], [-7.6846, 3.8394, 0.0191], [-5.8046, 5.6966, -4.2522], [-3.8353, 3.8579, 0.0207], [-1.8661, 5.6964, -4.2522], [0.0141, 3.8394, 0.0192], [1.9175, 5.7553, -4.2522], [-7.6755, 7.6643, -0.0022], [-3.8352, 7.6454, 0.0087], [0.0049, 7.6644, -0.0023], [-3.835, 7.6544, -4.2521]]}}}, {"form": 2, "energy, eV": {"r²SCAN": 0.64, "PBEsol": 0.57, "RPBE": 0.5}, "in r²SCAN": {"parts": [{"part": "Ta on Al's site", "site's multiplicity and symmetry": "4, -4m2"}, {"part": "Al interstitial", "neighbours": {"Al": "1 at 2.28, 4 at 2.39", "Ta": "4 at 2.90"}}], "dumbbell": "Al and Al share Al's site, 2.28 Å apart along about ⟨001⟩.", "the parts' distances from each other, from an antisite's lattice site": [3.87], "other atoms far off any site, with that distance": [["Al", 1.05]]}}, {"form": 3, "energy, eV": {"r²SCAN": 1.78, "PBEsol": 1.53, "RPBE": 1.44}, "in r²SCAN": {"parts": [{"part": "Ta interstitial", "neighbours": {"Al": "1 at 2.42, 4 at 2.44", "Ta": "1 at 2.74, 4 at 2.95"}}], "dumbbell": "Ta and Al share Al's site, 2.42 Å apart along about ⟨001⟩.", "other atoms far off any site, with that distance": [["Al", 1.06]]}}], "hops, with energies likewise": [{"hop": 1, "from form": 2, "to form": 2, "moves": ["Al goes 1.95 Å, from off the sites to Al's site", "Al goes 1.95 Å, from Al's site to off the sites"], "saddle, eV": {"r²SCAN": 1.6, "PBEsol": 1.43, "RPBE": 1.31}}, {"hop": 2, "from form": 3, "to form": 1, "moves": ["Al goes 2.07 Å, from off the sites to Al's site", "Al goes 2.04 Å, from Al's site to off the sites", "Ta goes 1.36 Å along about ⟨001⟩, from off the sites to Al's site", "Al goes 1.16 Å along about ⟨001⟩, from Al's site to off the sites"], "saddle, eV": {"r²SCAN": 1.99, "PBEsol": 1.75, "RPBE": 1.66}}, {"hop": 3, "from form": 2, "to form": 3, "moves": ["Ta goes 2.01 Å, from Al's site to off the sites", "Al goes 2.0 Å, from off the sites to Al's site", "Al goes 1.22 Å along about ⟨001⟩, from off the sites to Al's site", "Al goes 1.17 Å along about ⟨001⟩, from Al's site to off the sites"], "saddle, eV": {"r²SCAN": 2.37, "PBEsol": 2.21, "RPBE": 2.09}, "r²SCAN Vineyard prefactor from form 1, THz": 7.9}, {"hop": 4, "from form": 2, "to form": 2, "moves": ["Al goes 2.13 Å, from off the sites to Al's site", "Al goes 2.13 Å, from Al's site to off the sites", "Al goes 1.2 Å along about ⟨001⟩, from Al's site to off the sites", "Al goes 1.2 Å along about ⟨001⟩, from off the sites to Al's site"], "saddle, eV": {"r²SCAN": 2.5, "PBEsol": 2.26, "RPBE": 2.13}, "r²SCAN Vineyard prefactor from form 1, THz": 58.0}], "directions": {"in the basal plane": {"the hops in one period of r²SCAN's route, each in some orientation and sense": [3, 3, 1], "limiting hop": {"r²SCAN": 3, "PBEsol": 3, "RPBE": 3}, "migration barrier, eV": {"r²SCAN": 2.37, "PBEsol": 2.21, "RPBE": 2.09, "spread": "0.28 eV, or 13% of their mean size"}, "form 1 isn't on this route, whose barrier from its own lowest form is, in eV": {"r²SCAN": 1.74, "PBEsol": 1.64, "RPBE": 1.59}, "each method's limiting saddle over the plain Ta interstitial, eV": {"r²SCAN": 0.6, "PBEsol": 0.68, "RPBE": 0.65}, "activation energy, with its formation, eV": {"r²SCAN": 7.83, "PBEsol": 7.48, "RPBE": 7.07, "spread": "0.76 eV, or 10% of their mean size"}, "r²SCAN migration volume": 5.6, "rates": {"r²SCAN unstable mode, i THz": 2.1, "r²SCAN Vineyard prefactor from form 1, in the fixed cell, THz": 7.9, "prefactor with thermal expansion, as used, THz": 42.0, "log10 of the passages over one such saddle each way, per second, over the number of defects in the lowest form": {"100 °C": {"r²SCAN": -18.4, "PBEsol": -16.2, "RPBE": -14.7, "spread": 3.7}, "300 °C": {"r²SCAN": -7.3, "PBEsol": -5.8, "RPBE": -4.8, "spread": 2.5}, "400 °C": {"r²SCAN": -4.2, "PBEsol": -2.9, "RPBE": -2.1, "spread": 2.1}}}, "log10 of the defect's own diffusion coefficient at 300 °C, in cm²/s": {"r²SCAN": -22.7, "PBEsol": -21.2, "RPBE": -20.2}, "limiting saddle, in r²SCAN": {"moving atoms": [{"element": "Ta", "off the straight line": 0.06, "neighbours": {"Al": "2 at 2.46, 1 at 2.47, 1 at 2.54, 1 at 2.65", "Ta": "1 at 2.66, 2 at 2.89"}}, {"element": "Al", "off the straight line": 0.06, "neighbours": {"Al": "2 at 2.39, 1 at 2.43, 1 at 2.66", "Ta": "1 at 2.47, 1 at 2.66, 2 at 2.79"}}, {"element": "Al", "off the straight line": 0.06, "neighbours": {"Al": "1 at 2.43, 1 at 2.50, 2 at 2.54, 1 at 2.55", "Ta": "2 at 2.73, 2 at 2.81"}}, {"element": "Al", "off the straight line": 0.01, "neighbours": {"Al": "1 at 2.53, 3 at 2.55", "Ta": "1 at 2.54, 2 at 2.73, 2 at 2.80"}}], "structure": {"elements, in order": "Al81Ta28", "positions": [[-3.8218, 7.6706, -4.2802], [-1.9265, 7.6706, -6.4195], [-3.822, -1.9025, -6.3651], [-0.0079, 7.6706, -4.2755], [1.9066, 7.6706, -6.373], [-0.0279, -1.9235, -6.3927], [-7.6766, 7.6706, -4.2494], [-5.7715, 7.6705, -6.344], [-7.6846, -1.9198, -6.362], [-5.7343, 9.5669, -0.0462], [-3.8012, 9.5713, -2.1285], [-5.7304, -0.0972, -2.1944], [-3.817, -0.0134, -4.275], [-1.9176, -0.0182, -6.3806], [-3.8328, 1.9177, -6.3543], [-1.9065, 9.6024, -0.0208], [-0.0078, 9.5733, -2.1232], [-1.9032, -0.0345, -2.1132], [-0.0064, -0.0147, -4.272], [1.9067, -0.005, -6.3648], [-0.0093, 1.9177, -6.366], [-9.5754, 9.5632, -0.0402], [-7.6598, 9.5597, -2.1296], [-9.5786, -0.0982, -2.1878], [-7.6691, -0.0172, -4.2899], [-5.7624, 0.0048, -6.3512], [-7.6851, 1.9177, -6.358], [-1.975, 5.7992, -8.7129], [0.1082, 5.4709, -10.5783], [-0.6722, -3.8352, -11.0924], [-5.676, 1.9177, -0.6481], [-3.707, 1.9177, -2.1949], [-5.7304, 3.9325, -2.1944], [-3.817, 3.8488, -4.2751], [-1.9176, 3.8535, -6.3806], [-3.822, 5.7378, -6.3651], [1.9189, 5.7424, -8.4643], [3.8422, 5.7556, -10.6061], [1.941, -3.8352, -10.6176], [-1.8901, 1.9177, 0.0458], [-0.0837, 1.9177, -2.1873], [-1.9032, 3.8699, -2.1132], [-0.0064, 3.8501, -4.272], [1.9066, 3.8403, -6.3648], [-0.0279, 5.7589, -6.3926], [-5.7935, 5.7115, -8.443], [-3.9644, 5.388, -10.5625], [-5.7641, -3.8352, -10.5834], [-9.5929, 1.9177, -0.6341], [-7.6452, 1.9177, -2.2753], [-9.5786, 3.9335, -2.1878], [-7.6691, 3.8525, -4.2899], [-5.7624, 3.8305, -6.3512], [-7.6846, 5.7551, -6.362], [-1.975, -1.9639, -8.713], [0.1082, -1.6356, -10.5784], [-1.9067, 0.0908, -10.6231], [-5.7343, 5.7743, -0.0462], [-3.8012, 5.7698, -2.1285], [-5.7282, 7.6706, -2.1327], [1.9189, -1.907, -8.4643], [3.8422, -1.9202, -10.6061], [1.9932, 0.0506, -10.6247], [-1.9065, 5.7388, -0.0208], [-0.0077, 5.7678, -2.1232], [-1.9089, 7.6706, -2.1304], [-5.7935, -1.8762, -8.443], [-3.9644, -1.5526, -10.5626], [-5.8476, 0.0807, -10.6106], [-9.5754, 5.778, -0.0402], [-7.6598, 5.7814, -2.1296], [-9.5937, 7.6706, -2.1334], [-1.9181, 1.9177, -8.4762], [0.0349, 1.9177, -10.631], [-1.9066, 3.7446, -10.6231], [1.9059, 1.9177, -8.4681], [3.8153, 1.9177, -10.6233], [1.9932, 3.7847, -10.6248], [-5.7815, 1.9177, -8.4572], [-3.8689, 1.9177, -10.6275], [-5.8476, 3.7547, -10.6106], [0.0159, -3.8352, -8.5216], [3.8252, -3.8352, -8.4885], [-5.7491, -1.9279, -4.2473], [-3.8602, 0.0526, -8.4544], [-1.9097, -1.9218, -4.2484], [-0.0101, 0.0115, -8.4817], [1.9086, -1.9257, -4.2531], [3.8146, 0.0195, -8.4759], [-7.6408, 0.0209, 0.0229], [-5.7386, 1.9177, -4.2394], [-3.8602, 3.7827, -8.4544], [-3.8363, 0.0099, 0.005], [-1.9036, 1.9177, -4.247], [-0.01, 3.8238, -8.4817], [0.0629, 0.0222, 0.0378], [1.9123, 1.9177, -4.2402], [3.8146, 3.8158, -8.4759], [-7.6407, 3.8145, 0.023], [-5.7491, 5.7632, -4.2473], [-3.8363, 3.8255, 0.005], [-1.9096, 5.7571, -4.2484], [0.0629, 3.8132, 0.0378], [1.9086, 5.7611, -4.2531], [-7.6543, 7.6706, -0.0092], [-3.8068, 7.6706, -0.0008], [-0.0117, 7.6706, 0.0005], [-3.9436, -3.8352, -8.414], [-3.1394, -3.8353, -10.9525]]}}}, "along c": {"the hops in one period of r²SCAN's route, each in some orientation and sense": [4, 3, 2, 2, 3], "limiting hop": {"r²SCAN": 4, "PBEsol": 4, "RPBE": 4}, "migration barrier, eV": {"r²SCAN": 2.5, "PBEsol": 2.26, "RPBE": 2.13, "spread": "0.37 eV, or 16% of their mean size"}, "each method's limiting saddle over the plain Ta interstitial, eV": {"r²SCAN": 0.72, "PBEsol": 0.73, "RPBE": 0.69}, "activation energy, with its formation, eV": {"r²SCAN": 7.96, "PBEsol": 7.53, "RPBE": 7.11, "spread": "0.85 eV, or 11% of their mean size"}, "r²SCAN migration volume": 6.8, "rates": {"r²SCAN unstable mode, i THz": 4.4, "r²SCAN Vineyard prefactor from form 1, in the fixed cell, THz": 58.0, "prefactor with thermal expansion, as used, THz": 430.0, "log10 of the passages over one such saddle each way, per second, over the number of defects in the lowest form": {"100 °C": {"r²SCAN": -19.2, "PBEsol": -15.9, "RPBE": -14.2, "spread": 5.0}, "300 °C": {"r²SCAN": -7.4, "PBEsol": -5.3, "RPBE": -4.1, "spread": 3.3}, "400 °C": {"r²SCAN": -4.1, "PBEsol": -2.3, "RPBE": -1.3, "spread": 2.8}}}, "log10 of the defect's own diffusion coefficient at 300 °C, in cm²/s": {"r²SCAN": -22.4, "PBEsol": -20.8, "RPBE": -19.9}, "limiting saddle, in r²SCAN": {"moving atoms": [{"element": "Al", "off the straight line": 0.26, "neighbours": {"Al": "1 at 2.28, 1 at 2.31, 1 at 2.40, 1 at 2.81", "Ta": "1 at 2.55, 1 at 2.61, 1 at 2.76"}}, {"element": "Al", "off the straight line": 0.26, "neighbours": {"Al": "1 at 2.28, 1 at 2.31, 1 at 2.40, 1 at 2.81", "Ta": "1 at 2.55, 1 at 2.61, 1 at 2.76"}}, {"element": "Al", "off the straight line": 0.1, "neighbours": {"Al": "1 at 2.40, 1 at 2.53, 1 at 2.55, 2 at 2.61", "Ta": "1 at 2.70, 1 at 2.75, 1 at 2.78, 1 at 2.87"}}, {"element": "Al", "off the straight line": 0.1, "neighbours": {"Al": "1 at 2.40, 1 at 2.53, 1 at 2.56, 2 at 2.61", "Ta": "1 at 2.70, 1 at 2.75, 1 at 2.78, 1 at 2.87"}}], "structure": {"elements, in order": "Al81Ta28", "positions": [[-3.8461, 7.6872, -4.2268], [-1.9329, 7.7535, -6.2928], [-3.8493, -1.8925, -6.3633], [0.0027, 7.6801, -4.2487], [1.9256, 7.6729, -6.3854], [0.0086, -1.9075, -6.3804], [-7.6753, 7.6754, -4.2522], [-5.7597, 7.6887, -6.3648], [-7.6737, -1.908, -6.3648], [-5.7592, 9.6121, 0.0881], [-3.8346, 9.586, -2.1236], [-5.7431, -0.0516, -2.1771], [-3.8358, -0.0026, -4.2639], [-1.918, -0.0174, -6.3632], [-3.8601, 1.905, -6.3645], [-1.9094, 9.5896, 0.0029], [0.0038, 9.582, -2.1268], [-1.8931, -0.0082, -2.1451], [0.0053, -0.0052, -4.2522], [1.9238, -0.0038, -6.3776], [0.0082, 1.8931, -6.3593], [-9.5893, 9.5638, -0.0304], [-7.6729, 9.5802, -2.1189], [-9.5983, -0.0086, -2.124], [-7.68, -0.0026, -4.2557], [-5.7716, 0.0071, -6.3659], [-7.6828, 1.9192, -6.3777], [-2.01, 5.7998, -7.9375], [-1.07, 5.3903, -10.1081], [0.3627, -4.6828, -11.1528], [-5.7998, 2.01, -0.5669], [-3.7666, 1.9263, -2.1942], [-5.7467, 3.9274, -2.2142], [-3.8364, 3.8364, -4.2522], [-1.9263, 3.7666, -6.3102], [-3.9274, 5.7467, -6.2902], [1.8937, 5.7592, -8.5925], [3.8773, 5.7063, -10.6442], [2.3623, -3.6626, -10.5949], [-1.8576, 1.9318, -0.1013], [0.0174, 1.918, -2.1412], [-1.905, 3.8601, -2.1399], [0.0026, 3.8358, -4.2405], [1.9198, 3.8346, -6.3808], [0.0516, 5.7431, -6.3273], [-5.7475, 5.7282, -8.5164], [-3.8162, 5.694, -10.5981], [-5.7383, -3.8441, -10.6599], [-9.5938, 1.9275, 0.0182], [-7.7535, 1.9329, -2.2117], [-9.6133, 3.8493, -2.1411], [-7.6872, 3.8461, -4.2776], [-5.7759, 3.8197, -6.3811], [-7.6813, 5.7524, -6.3899], [-1.9274, -1.912, -8.5226], [0.059, -1.9367, -10.6629], [-1.9088, -0.0146, -10.601], [-5.7281, 5.7475, 0.012], [-3.8197, 5.7759, -2.1234], [-5.7524, 7.6813, -2.1145], [1.942, -1.9165, -8.4739], [3.9559, -1.8005, -10.6347], [1.9359, -0.0155, -10.6294], [-1.9259, 5.7697, -0.0274], [-0.0071, 5.7717, -2.1385], [-1.9192, 7.6828, -2.1268], [-5.7558, -1.8925, -8.4728], [-3.9192, -1.8337, -10.6305], [-5.7908, 0.038, -10.6305], [-9.6133, 5.7558, -0.0317], [-7.6887, 5.7598, -2.1396], [-9.5977, 7.6737, -2.1395], [-1.9318, 1.8576, -8.403], [0.0466, 1.8756, -10.6167], [-2.0902, 3.3906, -10.6659], [1.9163, 1.9094, -8.5074], [3.7957, 1.9572, -10.6305], [1.8408, 3.9121, -10.6305], [-5.7697, 1.9259, -8.477], [-3.9524, 1.797, -10.6262], [-5.7374, 3.817, -10.6316], [-0.0212, -3.8589, -8.5516], [3.887, -3.8286, -8.4737], [-5.7641, -1.9119, -4.245], [-3.8652, 0.0052, -8.4796], [-1.9131, -1.9113, -4.2481], [0.0178, -0.0148, -8.4976], [1.9192, -1.9191, -4.2522], [3.8358, 0.014, -8.4972], [-7.6469, 0.0212, 0.0473], [-5.7627, 1.9229, -4.2479], [-3.8269, 3.8056, -8.4879], [-3.7741, 0.0411, -0.0742], [-1.9127, 1.9127, -4.2522], [-0.0412, 3.7741, -8.4302], [0.0149, -0.0177, -0.0068], [1.9113, 1.9131, -4.2563], [3.8153, 3.843, -8.5092], [-7.6875, 3.8648, -0.0175], [-5.762, 5.762, -4.2522], [-3.8056, 3.8269, -0.0165], [-1.9229, 5.7627, -4.2565], [-0.0052, 3.8653, -0.0248], [1.912, 5.7641, -4.2594], [-7.6772, 7.6188, -0.0306], [-3.843, 7.6905, 0.0048], [-0.014, 7.67, -0.0071], [-3.8647, -3.8183, -8.487], [-2.0156, -3.7372, -10.6306]]}}}}, "for reference, copper's vacancy, calculated alike": {"migration barrier, eV": {"r²SCAN": 0.81, "PBEsol": 0.82, "RPBE": 0.69}, "activation energy, with its formation, eV": {"r²SCAN": 1.96, "PBEsol": 2.07, "RPBE": 1.68}}, "run_times": ["r²SCAN relaxation of the crystal, and its stresses in each functional, in our DFT code (4 atoms): 84 s on 16 vCPUs (AMD EPYC).", "r²SCAN relaxation in our DFT code, 4 runs (108 to 109 atoms): 21 to 86 s each on 16 vCPUs (AMD EPYC).", "r²SCAN single point, with a search for lower electronic states, in our DFT code, 3 runs (108 to 109 atoms): 322 to 368 s each on 16 vCPUs (AMD EPYC).", "PBEsol single point, with a search for lower electronic states, in our DFT code, 3 runs (108 to 109 atoms): 162 to 234 s each on 16 vCPUs (AMD EPYC, Intel Xeon).", "RPBE single point, with a search for lower electronic states, in our DFT code, 3 runs (108 to 109 atoms): 162 to 215 s each on 16 vCPUs (AMD EPYC).", "r²SCAN vibrations in our DFT code, 5 runs (108 to 109 atoms): 13 to 299 s each on one H200.", "search for forms and paths on a learned potential (109 atoms): 3,197 s on 16 vCPUs (AMD EPYC).", "r²SCAN single points on proposed structures in our DFT code, 2 runs (109 atoms): 92 to 145 s each on 16 vCPUs (AMD EPYC).", "r²SCAN climbing-image elastic band in our DFT code, 4 runs (109 atoms): 15 to 28 s each on one H200.", "r²SCAN single point, with a search for lower electronic states, in our DFT code, 5 runs (109 atoms): 18 to 24 s each on one H200.", "PBEsol single point, with a search for lower electronic states, in our DFT code, 5 runs (109 atoms): 12 to 16 s each on one H200.", "RPBE single point, with a search for lower electronic states, in our DFT code, 5 runs (109 atoms): 12 to 17 s each on one H200."]}